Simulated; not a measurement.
{"material": "amorphous Sb₂₀Se₈₀", "family": "chalcogenide glasses", "design": {"Ge": 0, "As": 0, "Sb": 20, "Si": 0, "Ga": 0, "chalcogens": {"Se": 100}}, "nominal_atomic_percent": {"Sb": 20, "Se": 80.0}, "method": "One small cell of this glass. Two learned potentials were used, both NEPs fitted to r²SCAN-D3. The second is the first, fitted further with 1,739 structures of Sb with S, Se or Te. The second quenched this cell from the melt, at the density of its own larger glasses. The first's quench, which is also among the runs, only gave the glass's own record its density. r²SCAN-D3 in the DFT code relaxed the atoms without spin, with the volume held, and HSE06 was run on the result. A gap lies between a cell's highest filled and lowest empty levels at Γ. The gap without tail states leaves about four orbitals per hundred atoms out of each band. The formation energy is from the elements' crystals, with no correction. The quench is many orders of magnitude faster than any real melt's, and the glass has no hydrogen or pores, so a deposited film may be denser or lighter. This composition may crystallise or unmix when it is really melted. The potentials' structures are approximate, which can leave the gaps a little too narrow, and the second's haven't been compared with measurements. No glass with Sb and without Ge was compared with measurements.", "check_against_measurements": "None of these values has been checked against measurements.", "atoms_in_the_cell": {"Sb": 16, "Se": 64}, "shows_crystalline_order": false, "formation_energy_ev_per_atom": -0.039, "r2scan_gap_ev": null, "r2scan_gap_without_tail_states_ev": 1.611, "hse06_gap_ev": null, "hse06_gap_without_tail_states_ev": 2.117, "relaxation": {"converged": true, "largest_force_left_ev_per_angstrom": 0.027}, "structure_from_the_learned_potential": {"cubic_cell_side_angstrom": 13.615, "positions_angstrom": {"Sb": [[6.398, 6.616, 10.977], [6.375, 9.872, 1.616], [12.757, 11.883, 5.878], [7.068, 2.505, 4.325], [0.603, 8.603, 6.16], [2.347, 11.225, 12.068], [11.689, 8.119, 3.248], [7.776, 3.521, 12.82], [4.053, 13.333, 5.288], [12.685, 10.075, 12.639], [8.579, 6.614, 2.065], [7.393, 1.002, 9.511], [10.491, 1.392, 4.869], [12.793, 4.023, 3.533], [6.516, 4.089, 7.926], [9.323, 5.37, 6.041]], "Se": [[0.607, 10.271, 4.197], [10.862, 8.235, 10.097], [12.84, 6.543, 4.984], [0.98, 6.123, 1.201], [2.495, 4.563, 0.359], [2.68, 4.225, 6.996], [8.422, 7.088, 7.859], [8.524, 8.794, 0.65], [9.397, 12.642, 2.513], [12.3, 4.253, 12.766], [4.588, 8.831, 13.598], [13.051, 7.439, 9.809], [1.95, 2.636, 1.611], [2.824, 0.907, 10.369], [9.954, 6.686, 11.634], [6.218, 2.997, 10.772], [5.735, 9.072, 11.571], [6.784, 5.002, 5.25], [3.732, 6.319, 6.904], [1.011, 10.72, 0.63], [0.613, 4.867, 7.941], [10.794, 4.577, 10.981], [0.038, 2.901, 9.076], [1.811, 0.716, 6.593], [3.938, 5.797, 10.516], [9.015, 3.386, 7.787], [11.695, 12.463, 2.175], [6.115, 13.06, 3.414], [10.317, 13.257, 11.316], [5.799, 8.14, 3.537], [1.709, 3.414, 3.805], [9.257, 11.221, 4.412], [1.074, 12.39, 7.603], [4.323, 6.494, 2.737], [3.292, 7.4, 8.946], [11.105, 0.019, 7.649], [4.108, 10.749, 5.796], [9.303, 12.193, 7.903], [6.273, 5.59, 13.35], [0.397, 7.882, 11.91], [12.558, 1.912, 12.901], [2.301, 7.633, 2.51], [7.988, 12.514, 5.922], [5.629, 3.335, 2.326], [10.365, 1.194, 13.102], [4.401, 13.087, 1.749], [5.773, 1.613, 7.522], [6.412, 1.849, 0.674], [7.049, 12.65, 12.713], [12.507, 0.836, 3.239], [4.37, 10.891, 8.114], [12.105, 3.142, 5.869], [0.109, 11.557, 10.789], [1.702, 2.943, 10.7], [6.804, 8.418, 6.748], [2.76, 0.143, 12.596], [2.549, 12.948, 3.168], [9.276, 7.915, 4.274], [9.342, 3.1, 3.192], [11.118, 6.271, 1.51], [6.533, 10.002, 8.459], [12.097, 9.73, 7.16], [5.993, 12.666, 10.615], [9.084, 11.509, 12.279]]}}, "structure_relaxed_by_dft": {"cubic_cell_side_angstrom": 13.615, "positions_angstrom": {"Sb": [[6.152, 6.838, 10.652], [6.566, 10.333, 0.91], [12.775, 11.701, 5.921], [7.349, 2.222, 3.83], [0.124, 8.365, 6.479], [1.635, 10.747, 11.983], [11.46, 8.463, 3.436], [7.222, 3.666, 12.691], [3.787, 0.125, 5.216], [12.269, 9.231, 12.723], [9.153, 6.637, 1.109], [7.41, 1.175, 9.401], [10.107, 1.958, 6.22], [12.587, 3.314, 3.451], [6.835, 4.35, 7.703], [9.333, 5.424, 5.09]], "Se": [[0.579, 9.946, 4.474], [10.559, 7.679, 10.328], [12.48, 6.647, 4.967], [1.969, 6.771, 1.01], [3.064, 4.771, 0.506], [2.819, 3.633, 7.581], [8.407, 6.914, 7.435], [8.783, 9.02, 0.193], [9.849, 12.572, 2.258], [12.878, 4.28, 12.977], [4.619, 9.09, 13.332], [12.659, 7.049, 9.741], [1.784, 2.949, 1.347], [3.204, 0.616, 11.516], [9.682, 5.677, 11.628], [5.935, 3.036, 10.547], [5.59, 9.327, 11.184], [6.78, 4.819, 5.096], [3.313, 5.769, 6.811], [0.656, 9.972, 0.65], [0.729, 4.19, 8.668], [11.433, 4.166, 11.168], [0.322, 2.236, 9.803], [1.699, 0.543, 6.753], [3.683, 5.994, 10.575], [9.341, 3.673, 8.12], [12.205, 12.872, 2.359], [6.622, 13.293, 2.761], [10.424, 0.849, 11.401], [5.776, 9.552, 3.226], [1.66, 3.213, 3.68], [9.346, 11.171, 4.065], [0.997, 12.155, 7.737], [5.083, 7.305, 3.121], [2.882, 7.146, 8.749], [11.014, 0.126, 7.869], [4.088, 11.226, 5.754], [9.08, 12.305, 7.714], [6.141, 6.014, 13.108], [0.338, 7.431, 11.704], [12.469, 2.097, 0.443], [2.769, 7.151, 3.209], [8.15, 12.581, 5.591], [5.512, 3.427, 2.462], [10.231, 1.76, 13.578], [4.56, 13.16, 1.608], [6.149, 1.727, 7.218], [5.391, 2.346, 0.389], [7.327, 12.882, 12.252], [12.378, 0.792, 4.131], [4.442, 10.714, 8.013], [12.326, 3.256, 6.103], [12.852, 11.103, 10.996], [1.924, 2.544, 11.548], [6.481, 8.066, 6.754], [2.048, 12.999, 13.179], [2.854, 12.472, 3.139], [8.863, 7.591, 3.678], [9.464, 3.565, 2.868], [11.781, 6.866, 1.396], [6.687, 10.003, 8.185], [11.672, 9.74, 7.218], [6.085, 12.658, 10.262], [9.567, 12.3, 11.743]]}}, "notes_on_the_results": {"why_null": "Values of r2scan_gap_ev and hse06_gap_ev that aren't known to be sound are left out."}, "run_times": ["the first learned potential's quench at 0.5 K/ps in LAMMPS, 4 melts to a run, 4 runs (400 atoms): 4,648 to 4,683 s each on 4 vCPUs (Intel Xeon).", "the second learned potential's quench at 0.5 K/ps in LAMMPS, 16 melts to a run: 5,856 s on 16 vCPUs (AMD EPYC).", "the second learned potential's quench of small cells in LAMMPS, 6 cells to a run: 98 s on 8 vCPUs (Intel Xeon).", "r²SCAN-D3 relaxation of the atoms in the DFT code, 6 cells to a run: 756 s on 16 vCPUs (Intel Xeon).", "HSE06 single point, 6 cells to a run: 232 s on 16 vCPUs (AMD EPYC).", "r²SCAN-D3 single point, 6 cells to a run: 85 s on 16 vCPUs (AMD EPYC)."]}